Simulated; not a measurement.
{"formula": "La2Rh7P4", "space_group": "Pmn2_1", "property": "plasma frequency and Fermi velocity", "method": {"name": "r²SCAN", "program": "The DFT code and BoltzTraP2 26.3.1", "known_error": "In our tests on 28 metals, its plasma frequencies missed the measured ones by 13% in the median and were mostly too high, most of all in the magnets Fe and FeSn, at 1.7 and 2.6 times the measured."}, "notes": ["BoltzTraP2 interpolated the bands from 236 irreducible k-points. The sums over the Fermi surface are at 300 K, without spin–orbit coupling. The plasma frequency is Drude's, unscreened. All electrons are taken to have one mean free path λ, which isn't calculated. Correlations that make electrons heavier are left out."], "values": {"plasma_frequency_eV": 2.13, "rms_fermi_velocity_1e5_m_per_s": 2.42, "resistivity_times_mean_free_path_1e-16_ohm_m2": 28.8, "lowest_plasma_frequency_eV": 1.12, "highest_plasma_frequency_eV": 2.6, "resistivity_times_mean_free_path_along_best_axis_1e-16_ohm_m2": 18.9, "resistivity_times_mean_free_path_along_worst_axis_1e-16_ohm_m2": 82.2}, "structure": {"cell": {"a": 3.96, "b": 9.681, "c": 10.952}, "sites": [["La", "2a", 0, 0.0504, 0], ["La", "2a", 0, 0.4401, 0.221], ["Rh", "2a", 0, 0.0844, 0.7078], ["Rh", "2a", 0, 0.1901, 0.4223], ["Rh", "2a", 0, 0.4026, 0.9193], ["Rh", "2a", 0, 0.4396, 0.527], ["Rh", "2a", 0, 0.7453, 0.0996], ["Rh", "2a", 0, 0.7776, 0.3429], ["Rh", "2a", 0, 0.8003, 0.7343], ["P", "2a", 0, 0.0245, 0.2779], ["P", "2a", 0, 0.3158, 0.7181], ["P", "2a", 0, 0.654, 0.9119], ["P", "2a", 0, 0.6853, 0.5387]], "relaxed_in": "r²SCAN", "starting_structure": "a guess, made by putting other elements into another crystal's structure, and relaxing or resizing it with learned potentials"}, "ground_state": {"method": "r²SCAN", "program": "dft", "energy_above_hull_meV_per_atom": 0, "magnetic_order": "none"}, "notes_on_the_results": {"notes": ["The plasma frequency is 2.60 eV along a, 2.36 along c and 1.12 along b, with a root mean square of 2.13. On their own k-mesh, these sums have 0.48 states per eV and atom at the Fermi level.", "The resistivity times λ is 18.9 × 10⁻¹⁶ Ω m² along a, 25.7 along c and 82.2 along b, with a harmonic mean of 28.8."]}, "run_times": {"this_property": ["r²SCAN single point with band energies, 5 runs (26 atoms, 108 k-points): from 33 s (bands at 46 k-points) to 2.8 min (bands at 320 k-points) on 16 vCPUs (AMD EPYC), summing to 8.4 min.", "BoltzTraP2, band interpolation and Boltzmann transport, 3 runs (26 atoms, 11 bands): from 3 s (46 irreducible k-points) to 3 s (236 irreducible k-points) on 4 vCPUs (AMD EPYC), summing to 9 s.", "Together these used 2.2 vCPU-hours."]}}